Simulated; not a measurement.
{"property": "local vibrational modes of a defect", "host": "bixbyite Y₂O₃", "formula": "Y2O3", "defect": "an interstitial O", "symbol": "O_i", "charge": "+2", "space_group_of_the_host": "Ia-3", "series": ["Local modes of an interstitial atom in bixbyite Y₂O₃", "Local modes of O_i in bixbyite Y₂O₃, by charge", "Local modes of O_i(+2) across hosts"], "method": "Every value is calculated by DFT, and not measured, in the plane-wave PAW program VASP 6.6.1, and is in the meta-GGA r²SCAN unless it's under another method's name. The cell has 80 sites, on the lattice of r²SCAN in our DFT code, with one mean-value k-point, a cutoff of 500 eV and the PAW files O_GW_new and Y_sv. Its charge has a uniform background, and its forces no correction for that. Each run began with a rough one in PBEsol, from neutral atoms, whose mismatch in charge can set off a BRMIX warning there. The form and spin that it starts from were the lowest at this charge in HSE06, in a search of many sites, shapes and spins in our DFT code, on an earlier build, in which this charge is stable for some Fermi levels. That leaves out states whose carrier spreads into the host's bands. Such a search misses a lower form in about 4% of cases. r²SCAN relaxed that start, and moved the light atom (O#1) by ±0.02 Å along three axes. The other force constants began as the perfect supercell's in r²SCAN, with guessed springs for new bonds. Those that a local mode needs were then calculated, by further moves along it, until at least 95% of it lay along calculated moves. That analysis is by our own code. To compare methods, the screened hybrid HSE06 and the GGAs PBEsol and RPBE were each set to relax the defect in that cell, and to move it there along the highest of those modes, up to three (only the highest of a degenerate set), allowing for a small change in their shape. All keep that one lattice. Each method's own would change its values. There is no dispersion term, spin–orbit coupling, temperature or zero-point expansion of the lattice.", "lab_check": "For modes of heavier atoms, r²SCAN passed a check against 45 measured lines in semiconductors, with none in an oxide. It found no mode for one. Its harmonic values of the rest were 2.0% off on average and 9% at worst, and its changes between defects in one host were 8% off, with the right sign in 269 of the 270 that were over 3%. HSE06 was about 2% off, and PBEsol and RPBE 3 to 4% too low. Over both H and heavier atoms, 45 isotope shifts were 4.6% off. Most of the measured lines were read in abstracts, reviews and tables, and no mode in a gap of the host's bands was among them.", "known_error": "In 95 defects in oxides, nitrides and other crystals with wide gaps, a cell of about twice this size changed local modes by 0.5% on average and 2.6% at most, but for one that relaxed otherwise. A 2×2×2 k-mesh changed those of about 120 defects by 0.2% on average and 3% at most. Harder PAW files at 950 eV changed 115 defects' modes by 0.5% on average and 7% at most. Moving every atom changed three defects' by at most 0.2%. A mode near a band's edge can count as local in one cell and not in another, and one can be missed if it's weakly localised, above all in a gap, or if it lies mostly on a displaced neighbour. Under 1,000 cm⁻¹ HSE06's values, which come from its forces, are now and then rough. ", "definitions": "A local mode here lies outside the perfect crystal's phonon bands (over 1% above their top, or in a gap and 2.5% clear of them), and has at least 30% of its kinetic energy on the light atoms and their neighbours. The defect's other atoms may have modes of their own, which are given apart, and only where they were calculated and lie over 2% above the bands. The point group is that of the atoms within about 3 Å of the defect, to 0.05 Å. Modes that it makes degenerate are given as one, at their mean, since the cell's shape and its k-points can split them, and can lower the point group too. Wavenumbers are harmonic unless they're called anharmonic, and are for each element's commonest isotope. Whether a mode shows in infrared absorption or Raman scattering isn't calculated. A light atom's force constants and own wavenumbers are with every other atom held, along its three principal axes, and aren't lines of a spectrum. Its quartiles are those of the wavenumbers among which its kinetic energy along that axis is shared once all atoms move. Inside the host's bands these are rough, since they rest mostly on the perfect crystal's force constants, and are no sharp lines. A small v is a vacancy.", "notes": ["In the search this charge was not stable in r²SCAN, so it may not occur in equilibrium."], "structure_in_r²SCAN": {"shape": "One O lies between the sites, with 2 O at 1.47 Å and 3 Y at 2.32 to 2.82 Å.", "point_group": "C1", "atoms_Å": {"O#1": "0.000 0.000 0.000", "O#2": "-0.347 -1.418 -0.136", "O#3": "1.422 0.241 -0.289", "Y#4": "0.373 -0.557 -2.224", "Y#5": "0.299 2.185 1.232", "Y#6": "-2.398 -0.831 1.239"}, "largest_force_left_eV/Å": 0.01}, "electrons_in_r²SCAN": {"net_spin_μB": 0, "least_gap_within_one_spin_at_the_k_point_eV": 2.83, "energies_of_other_net_spins_above_it_unrelaxed_eV": {"2 μB": 2.66}}, "top_of_the_host's_phonon_bands_in_r²SCAN": "619 cm⁻¹, from the force constants of a perfect cell of 160 sites. Those lack the long-range field of the longest longitudinal optical waves, which may lie higher, or in a gap. Without that field a gap among the optical bands can also close, and a mode in it then isn't listed.", "local_modes": [{"r²SCAN_wavenumber_cm⁻¹": 868, "degeneracy": 1, "lies": "40% above the host's phonon bands", "shares_of_its_kinetic_energy": {"O#1": 0.54, "O#2": 0.25, "O#3": 0.2}, "moves_for_a_longest_of_1": {"O#1": "-0.59 0.76 0.28", "O#2": "0.03 -0.68 -0.03", "O#3": "0.60 -0.08 -0.05"}, "changes_of_bonds_with_those_moves": {"O#1–O#2": 1.27, "O#1–O#3": 1.08, "O#1–Y#4": 0.56, "O#1–Y#5": -0.73, "O#1–Y#6": -0.4}, "direction_of_O#1's_move": "18° from a ⟨110⟩ direction", "isotopes_in_r²SCAN": [{"change": "¹⁸O in place of ¹⁶O at O#1", "wavenumber_cm⁻¹": 842, "shift_cm⁻¹": -26.4}], "by_method_cm⁻¹": {"r²SCAN": 868, "HSE06": 969, "PBEsol": 853, "RPBE": 816}, "methods'_range_as_%_of_their_mean": 17.4}, {"r²SCAN_wavenumber_cm⁻¹": 665, "degeneracy": 1, "lies": "8% above the host's phonon bands", "motion": "O#1 moves to and fro between O#2 and O#3, lengthening one distance as it shortens the other: an asymmetric stretch.", "shares_of_its_kinetic_energy": {"O#1": 0.44, "O#3": 0.23, "O#2": 0.19}, "moves_for_a_longest_of_1": {"O#1": "-0.77 -0.63 0.09", "O#2": "0.13 0.64 -0.06", "O#3": "0.73 0.07 0.01"}, "changes_of_bonds_with_those_moves": {"O#1–O#2": -1.42, "O#1–O#3": 1.58, "O#1–Y#5": 0.62, "O#1–Y#6": -0.9}, "direction_of_O#1's_move": "8° from a ⟨110⟩ direction", "isotopes_in_r²SCAN": [{"change": "¹⁸O in place of ¹⁶O at O#1", "wavenumber_cm⁻¹": 650, "shift_cm⁻¹": -15.6}], "by_method_cm⁻¹": {"r²SCAN": 665, "HSE06": 854, "PBEsol": 627, "RPBE": 603}, "methods'_range_as_%_of_their_mean": 36.6}], "light_atoms_in_r²SCAN": [{"atom": "O#1", "neighbours_Å": {"O#2": 1.466, "O#3": 1.471, "Y#4": 2.323, "Y#5": 2.526, "Y#6": 2.825}, "principal_axes": [{"axis": "-0.59 0.74 0.34", "force_constant_eV/Å²": 27.1, "own_wavenumber_cm⁻¹": 678, "quartiles_cm⁻¹": [320, 870, 870]}, {"axis": "0.76 0.65 -0.10", "force_constant_eV/Å²": 14.2, "own_wavenumber_cm⁻¹": 491, "quartiles_cm⁻¹": [120, 580, 670]}, {"axis": "0.29 -0.20 0.94", "force_constant_eV/Å²": 3.37, "own_wavenumber_cm⁻¹": 239, "quartiles_cm⁻¹": [100, 170, 310]}]}], "bonds_by_method_Å": {"mean from O#1 to O#2 and O#3": {"r²SCAN": 1.469, "HSE06": 1.431, "PBEsol": 1.465, "RPBE": 1.487}}, "host_crystal": {"primitive_cell_Å": ["5.3045 5.3045 5.3045", "5.3045 -5.3045 -5.3045", "-5.3045 5.3045 -5.3045"], "supercell_matrices": {"80 sites": [[1, 0, 1], [0, 1, 1], [-1, -1, 0]]}}, "run_times": ["r²SCAN relaxation, force constants and local modes, in VASP, in the small cell (81 atoms): 3,374 s on 16 vCPUs (AMD EPYC).", "HSE06 relaxation and displacements, in VASP, in the small cell (81 atoms): 3,638 s on 32 vCPUs (Intel Xeon).", "PBEsol relaxation and displacements, in VASP, in the small cell (81 atoms): 802 s on 16 vCPUs (Intel Xeon).", "RPBE relaxation and displacements, in VASP, in the small cell (81 atoms): 851 s on 16 vCPUs (AMD EPYC).", "r²SCAN single point at another spin, in VASP, in the small cell (81 atoms): 194 s on 16 vCPUs (AMD EPYC)."]}